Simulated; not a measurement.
{"formula": "Ca3YAs3", "space_group": "P2_13", "property": "lattice thermal conductivity", "of": {"temperature_K": 300}, "method": {"name": "the phonons' Boltzmann equation with three-phonon, four-phonon and isotope scattering, and wave-like tunnelling between branches, on forces from r²SCAN", "program": "The DFT code, phono3py 4.13 and FourPhonon 1.3, with our own scripts for the force constants", "known_error": "In our test of r²SCAN near 300 K on 44 crystals that are bonded in three dimensions, it lay typically 13% above single crystals' measured values and 50% above polycrystals', and one in ten was off by a factor of 2."}, "notes": ["The crystal is taken as perfectly ordered, and any mixing of its elements on one kind of site, as in a solid solution, would usually lower the conductivity, and greatly if their masses differ widely.", "The conductivity is a mean over directions, for the perfect lattice as it is at 0 K, whether or not that survives to this temperature.", "The force constants were fitted to the forces in 50 randomly displaced supercells, with Born charges found by perturbation theory with r²SCAN.", "The strongest bonds set the cubic forces' share, which says little of a loosely held atom.", "The carriers' medians are weighted by the heat that each mode carries, and that of the free path needn't be the product of the other two. These medians follow whichever modes still carry the heat, so more scattering can raise them.", "Branches are counted from the lowest at each wavevector.", "The phonons' mesh has 125 wavevectors, and a listed mode's share of the heat is that of all its equivalent wavevectors together. The modes nearest Γ also stand for the longer waves that the mesh misses, so their shares, and those of the lowest frequencies, depend on the mesh.", "Tunnelling between branches is in the conductivity, and is left out of the shares of the heat and of the medians.", "An element's sites are numbered in the order in which the structure lists them.", "Wavevectors q are in the reciprocal axes of the conventional cell.", "The remaining notes are on the crystal's structure and ground state.", "The gap in r²SCAN is typically 20 to 30% too narrow, by our tests."], "values": {"conductivity_W_per_m_K": 2.2, "isotopically_pure_conductivity_W_per_m_K": 2.2, "conductivity_in_100_nm_grains_W_per_m_K": 1.9, "frequency_below_which_heat_is_carried_in_100_nm_grains_cm-1": {"50%": 60, "90%": 174}, "percent_of_heat_by_the_lowest_three_branches_in_100_nm_grains": 55, "lattice_thermal_diffusivity_mm2_per_s": 1.4, "isochoric_heat_capacity_MJ_per_m3_K": 1.58, "heat_carriers": {"median_free_path_nm": 14, "median_speed_km_per_s": 2.4, "median_lifetime_ps": 6.1, "percent_of_heat_capacity_that_carries_half_the_heat": 1.6}, "frequency_below_which_heat_is_carried_cm-1": {"50%": 53, "90%": 169}, "percent_of_heat_by_frequency_cm-1": {"0 to 20": 9, "20 to 40": 20, "40 to 60": 28, "60 to 80": 11, "80 to 100": 6, "100 to 120": 3, "120 to 140": 2, "140 to 160": 6, "160 to 180": 9, "180 to 200": 2, "over 200": 3}, "percent_of_heat_by_branch": {"1": 21, "2": 19, "3": 22, "4": 4, "5": 1, "6": 0, "7 to 84": 33}, "modes_that_carry_the_most_heat": [{"branch": 3, "at": "q = (1/5, 1/5, 0)", "equivalent_wavevectors": 12, "frequency_cm-1": 50, "speed_km_per_s": 4.3, "lifetime_ps": 8.5, "percent_of_heat": 7.6}, {"branch": 3, "at": "q = (1/5, 0, 0)", "equivalent_wavevectors": 6, "frequency_cm-1": 39, "speed_km_per_s": 4.9, "lifetime_ps": 10, "percent_of_heat": 6.8}, {"branch": 2, "at": "q = (1/5, 0, 0)", "equivalent_wavevectors": 6, "frequency_cm-1": 20, "speed_km_per_s": 2.5, "lifetime_ps": 25, "percent_of_heat": 4.6}, {"branch": 1, "at": "q = (1/5, 0, 0)", "equivalent_wavevectors": 6, "frequency_cm-1": 19, "speed_km_per_s": 2.6, "lifetime_ps": 24, "percent_of_heat": 4.5}, {"branch": 1, "at": "q = (1/5, 1/5, 0)", "equivalent_wavevectors": 12, "frequency_cm-1": 28, "speed_km_per_s": 2.5, "lifetime_ps": 14, "percent_of_heat": 4.2}, {"branch": 2, "at": "q = (1/5, 1/5, 0)", "equivalent_wavevectors": 12, "frequency_cm-1": 35, "speed_km_per_s": 3.1, "lifetime_ps": 8.8, "percent_of_heat": 4.0}, {"branch": 3, "at": "q = (1/5, 1/5, 1/5)", "equivalent_wavevectors": 8, "frequency_cm-1": 59, "speed_km_per_s": 4.0, "lifetime_ps": 7.4, "percent_of_heat": 3.4}, {"branch": 1, "at": "q = (2/5, 1/5, 1/5)", "equivalent_wavevectors": 24, "frequency_cm-1": 51, "speed_km_per_s": 2.6, "lifetime_ps": 6.4, "percent_of_heat": 3.1}], "heat_capacity_weighted_anharmonic_linewidth_percent_of_frequency": 1.3, "cubic_forces_at_classical_thermal_displacements_percent_of_harmonic": 16, "four_phonon_percent_of_heat_carrying_phonons_scattering": 8, "tunnelling_percent_of_conductivity": 15}, "structure": {"cell": {"a": 8.872}, "sites": [["Ca", "4a", 0.0667, 0.0667, 0.0667], ["Ca", "4a", 0.5707, 0.5707, 0.5707], ["Ca", "4a", 0.8141, 0.8141, 0.8141], ["Y", "4a", 0.3152, 0.3152, 0.3152], ["As", "12b", 0.0058, 0.2495, 0.38]], "relaxed_in": "r²SCAN", "starting_structure": "a guess, made by putting other elements into another crystal's structure, and relaxing or resizing it with learned potentials"}, "ground_state": {"method": "r²SCAN", "program": "dft", "energy_above_hull_meV_per_atom": 4, "magnetic_order": "none"}, "notes_on_the_results": {"notes": ["The conductivity would be 8% higher without four-phonon scattering, and unchanged in the relaxation-time approximation.", "Our own correction for the longest sound waves, which phono3py's mesh samples poorly, gives 12% of the conductivity.", "The grains' walls are taken to scatter every phonon. The conductivity in grains includes 0.33 W/(m K) of tunnelling, which was calculated again with the walls' scattering added to the modes' widths.", "Tunnelling isn't calculated again for the mean values without four-phonon scattering and with one isotope of each element, but is held at 0.33 W/(m K).", "By the fitted force constants, the lowest optical mode at Γ is 68 cm⁻¹, with 48% of its kinetic energy on Y, 33% on As and 18% on Ca (17% on Ca3); and the lowest mode of the waves that double the cell, at X, is 46 cm⁻¹, moving the atoms mostly across the wavevector, with 49% of its kinetic energy on As, 26% on Y and 25% on Ca (10% on Ca3). A mode can be low because its atoms are heavy, so these shares needn't show which atom is held most loosely.", "A separate calculation of its harmonic spectrum, by frozen waves, found no imaginary mode at its own wavevectors."]}, "run_times": {"this_property": ["Drawing of randomly displaced supercells: 2 s on 4 vCPUs (Intel Xeon).", "r²SCAN single point, 54 runs: from 11 s (84 atoms, 4 k-points) to 3.7 min (140 atoms, 2×2×2 k-mesh) on 16 vCPUs, summing to 43 min.", "r²SCAN DFPT permittivity and Born charges with their ground state (28 atoms, 32 k-points, further k-points of its own for the field's response): 79 s on 16 vCPUs (Intel Xeon).", "phono3py and FourPhonon, phonon Boltzmann transport with three-phonon scattering and randomly sampled four-phonon processes, after a fit of force constants to given forces (28 atoms, 125 three-phonon q-points): 2.1 min on 16 vCPUs (Intel Xeon).", "Together these used 12 vCPU-hours."]}}